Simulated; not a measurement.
{"material": "F-43m ScPtSb(110) on Pnnm In₄Te₃(010)", "family": "junctions of semiconductors and insulators", "design": {"substrate": "In4Te3", "film": "ScPtSb", "fit": 1}, "method": "One abrupt interface between two stoichiometric slabs in vacuum, at 0 K, with the film strained to the substrate. Indices are on the axes of each space group's standard setting. Each crystal was relaxed beforehand in r²SCAN+rVV10 in VASP. The learned potential PET-MAD ranked its faces and endings, and with D3 chose the arrangement, and but for magnetic metals and some other magnets set the film's thinning and inner displacements and each slab's far face, which DFT holds as they are. r²SCAN+rVV10 in our DFT code (PAW, 480 eV, dipole correction) relaxed up to 6 Å on each side of the interface, and the same atoms of each slab alone, for up to three pairs of endings. The values are those of the pair with the highest work of separation less the cost of its two cuts, which is the potential's less what the bare slabs gain in DFT. Band edges are those of the unstrained bulk crystals in HSE06, plus any spin–orbit shift from r²SCAN in VASP, lined up by the atoms' potentials in each slab's middle, and followed to the interface along any field there.", "check_against_measurements": {"summary": "The valence offsets were compared with published measurements on 103 pairs, whatever face was measured, and the conduction offsets on 40, many of them derived from measured gaps. They were 0.91 and 0.93 eV off (root mean square). Half of the valence offsets were within 0.38 eV, but 19 missed by over 1 eV, and the worst by 3.9 eV. Sorted afterwards, those with a face that is said to be made neutral by a partly filled plane, or with a warning of a field, did no better than predicting no change, and those with a gap of over 6 eV were about 1.2 eV off. The work and the dipole are unchecked. About a fifth of the library was added after this comparison: most of its magnets, ordered alloys and semimetals, every crystal of over 24 atoms, and those with Pr, Nd or a noble gas.", "properties": {"valence offset": {"bar": "missed, with a mean error in a change of 0.92 eV, against a bar of 0.35 and 1.76 for predicting no change", "least_change_taken_as_resolved": "0.95 eV"}, "conduction offset": {"bar": "missed, with a mean error in a change of 0.70 eV, against a bar of 0.35 and 1.42 for predicting no change", "least_change_taken_as_resolved": "0.95 eV"}}}, "known_limit": "Our DFT code often warns that a k-mesh, which is shifted off Γ, lacks the crystal's symmetry. For 107 bulk crystals with that warning, the HSE06 gaps were within 0.1 eV of VASP's. Its effect on the slabs is untested.", "warnings": ["Only those faces of In₄Te₃ that have small cells were tried, so it may have one of lower energy.", "Nothing tests how far the two crystals would react in time, or whether this interface could be grown. Other faces, endings or oxygen contents can give very different values."], "caution": "Some of these results are doubtful; see the notes after them.", "substrate": {"formula": "In4Te3", "space_group": "Pnnm", "lattice_lengths_A": [12.834, 15.778, 4.45], "face": "(010)", "cells_in_the_ending": 1, "outer_planes_before_relaxing": "InTe, In at 1.8 Å, Te at 2.7 Å", "on_the_relaxed_bare_face": "each element's outermost atom lies at a depth of 0.0 Å for Te and 0.4 Å for In", "hse06_gap_eV": 0.47, "r2scan_rvv10_gap_without_spin_orbit_coupling_eV": 0.36, "spin_orbit_coupling_included": true, "bare_ionisation_energy_eV": 4.57, "bare_electron_affinity_eV": 4.11}, "film": {"formula": "ScPtSb", "space_group": "F-43m", "lattice_lengths_A": [6.338, 6.338, 6.338], "face": "(110)", "cells_in_the_ending": 1, "outer_planes_before_relaxing": "ScPtSb, ScPtSb at 2.2 Å", "on_the_relaxed_bare_face": "each element's outermost atom lies at a depth of 0.0 Å for Sb, 0.3 Å for Sc and 0.4 Å for Pt", "note": "The lattice lengths are the unstrained crystal's, and the bare levels the strained film's.", "hse06_gap_eV": 0.78, "r2scan_rvv10_gap_without_spin_orbit_coupling_eV": 0.75, "spin_orbit_coupling_included": true, "bare_ionisation_energy_eV": 4.0, "bare_electron_affinity_eV": 3.22}, "fit": "2 cells of ScPtSb(110) on 1 of In₄Te₃(010), with [1-10] along [001], in 57.1 Å² and 102 atoms; the film is strained by +1.2% and −0.7% in the plane and −0.2% along its normal", "values": {"valence_offset_eV": 0.74, "conduction_offset_eV": 1.05, "work_of_separation_J_per_m2": 0.76, "shortest_distance_across_A": 2.69, "interface_dipole_eV": 0.17, "alignment": "a broken gap (type III), with the lower conduction edge in In₄Te₃ and the higher valence edge in ScPtSb"}, "standard_errors": {"valence_offset_eV": 0.2, "conduction_offset_eV": 0.2, "interface_dipole_eV": 0.2}, "definitions": {"valence_offset_eV": "The film's valence edge less the substrate's.", "conduction_offset_eV": "The film's conduction edge less the substrate's.", "work_of_separation_J_per_m2": "The energy to part the interface into two relaxed slabs, with the film still strained.", "shortest_distance_across_A": "The shortest distance between an atom of the substrate and one of the film.", "interface_dipole_eV": "How far joining raises the film's levels against the substrate's, from where a common vacuum level puts them.", "standard_errors": "Rough allowances for tied endings, a field in a slab, charge in r²SCAN's bands or a semimetal's gap on the k-mesh. They aren't statistical, and leave out the method's own error."}, "search": ["the learned potential PET-MAD, with D3's dispersion, relaxed 32 placings, and has a work of separation of 0.84 J/m² for this one", "In₄Te₃ ends, before relaxing and in one cell of its face, in InTe, In at 1.8 Å, Te at 2.7 Å", "ScPtSb ends, before relaxing and in one cell of its face, in ScPtSb, ScPtSb at 2.2 Å"], "other_endings": [], "bonding": "shortest distance across 2.69 Å (Pt–In, the film's atom first); contacts within 1.17 times their covalent radii and 0.7 Å of both atoms' shortest: Pt–In 1.8 per nm² at 2.69 Å, Pt–Te 1.8 per nm² at 2.97 Å, Sc–Te 3.5 per nm² at 3.08–3.10 Å, Sb–In 3.5 per nm² at 3.27–3.28 Å", "structure": {"cell_A": [[4.45, 0.0, 0.0], [0.0, 12.834, 0.0], [0.0, 0.0, 61.44]], "symbols": "Te In In Te In In Te Te In In Te Te In In In In Te Te In In Te Te In In Te Te In In In In Te Te In In Te Te In In Te In In Te Sc Pt Sb Sc Pt Sb Sc Pt Sb Sc Pt Sb Sc Pt Sb Sc Pt Sb Sc Pt Sb Sc Pt Sb Sc Pt Sb Sc Pt Sb Sc Pt Sb Sc Pt Sb Sc Pt Sb Sc Pt Sb Sc Pt Sb Sc Pt Sb Sc Pt Sb Sc Pt Sb Sc Pt Sb Sc Pt Sb", "substrate_atoms": 42, "positions_from_the_learned_potential_A": [[4.45, 8.24, 6.59], [4.45, 11.35, 7.01], [2.22, 8.19, 8.35], [2.22, 10.95, 9.37], [2.23, 6.76, 10.74], [4.45, 10.9, 11.34], [2.23, 1.77, 11.14], [0.01, 8.15, 12.11], [2.22, 4.37, 12.26], [0.01, 0.58, 12.61], [0.0, 4.62, 14.13], [2.22, 10.92, 14.45], [2.22, 7.76, 14.52], [0.0, 1.87, 15.07], [0.0, 10.96, 16.23], [2.22, 5.08, 16.79], [2.22, 1.91, 16.86], [0.0, 8.21, 17.17], [0.0, 12.51, 18.55], [2.22, 8.41, 19.04], [0.0, 4.66, 19.21], [2.22, 11.08, 19.99], [0.0, 1.99, 20.15], [2.22, 6.1, 20.64], [2.22, 1.8, 22.02], [0.0, 8.33, 22.33], [0.0, 11.5, 22.41], [2.22, 4.54, 22.96], [2.22, 8.29, 24.12], [0.0, 1.34, 24.68], [0.0, 4.51, 24.75], [2.22, 11.04, 25.06], [2.22, 6.97, 26.57], [4.44, 10.7, 26.89], [2.22, 1.78, 27.15], [4.45, 8.17, 28.09], [2.19, 4.54, 27.97], [0.0, 0.28, 28.35], [4.42, 4.69, 29.93], [4.41, 1.89, 30.64], [2.18, 5.45, 32.23], [2.19, 2.15, 32.55], [2.18, 11.44, 54.57], [4.41, 9.83, 54.48], [2.18, 8.21, 54.85], [4.4, 8.28, 52.45], [2.18, 0.27, 52.43], [4.4, 11.53, 52.42], [2.18, 11.52, 50.2], [4.4, 9.91, 50.2], [2.18, 8.3, 50.2], [4.4, 8.31, 47.96], [2.18, 0.29, 47.96], [4.4, 11.51, 47.96], [2.18, 11.52, 45.72], [4.4, 9.91, 45.73], [2.18, 8.3, 45.73], [4.4, 8.31, 43.49], [2.18, 0.29, 43.49], [4.4, 11.51, 43.49], [2.18, 11.52, 41.25], [4.4, 9.91, 41.25], [2.18, 8.3, 41.25], [4.41, 8.31, 39.03], [2.18, 0.28, 39.03], [4.4, 11.51, 39.02], [2.18, 11.52, 36.75], [4.4, 9.9, 36.79], [2.18, 8.32, 36.79], [4.41, 8.34, 34.6], [2.18, 0.27, 34.67], [4.41, 11.45, 34.4], [2.18, 5.02, 54.57], [4.41, 3.41, 54.48], [2.18, 1.79, 54.85], [4.4, 1.87, 52.45], [2.18, 6.69, 52.43], [4.4, 5.11, 52.42], [2.18, 5.1, 50.2], [4.4, 3.49, 50.2], [2.18, 1.89, 50.2], [4.4, 1.89, 47.96], [2.18, 6.7, 47.96], [4.4, 5.1, 47.96], [2.18, 5.1, 45.72], [4.4, 3.49, 45.73], [2.18, 1.89, 45.73], [4.4, 1.89, 43.49], [2.18, 6.7, 43.49], [4.4, 5.1, 43.49], [2.18, 5.1, 41.25], [4.4, 3.49, 41.25], [2.18, 1.89, 41.25], [4.41, 1.88, 39.05], [2.18, 6.71, 39.02], [4.4, 5.1, 39.03], [2.18, 5.09, 36.81], [4.4, 3.47, 36.83], [2.18, 1.88, 36.82], [4.41, 1.87, 34.61], [2.18, 6.72, 34.63], [4.41, 5.06, 34.57]], "relaxed_positions_A": [[4.45, 8.24, 6.59], [4.45, 11.35, 7.01], [2.22, 8.19, 8.35], [2.22, 10.95, 9.37], [2.23, 6.76, 10.74], [4.45, 10.9, 11.34], [2.23, 1.77, 11.14], [0.01, 8.15, 12.11], [2.22, 4.37, 12.26], [0.01, 0.58, 12.61], [0.0, 4.62, 14.13], [2.22, 10.92, 14.45], [2.22, 7.76, 14.52], [0.0, 1.87, 15.07], [0.0, 10.96, 16.23], [2.22, 5.08, 16.79], [2.22, 1.91, 16.86], [0.0, 8.21, 17.17], [0.0, 12.51, 18.55], [2.22, 8.41, 19.04], [0.0, 4.66, 19.21], [2.22, 11.08, 19.99], [0.0, 1.99, 20.15], [2.22, 6.1, 20.64], [2.22, 1.8, 22.02], [0.0, 8.33, 22.33], [0.0, 11.5, 22.41], [2.22, 4.54, 22.96], [2.22, 8.29, 24.12], [0.0, 1.34, 24.68], [0.0, 4.51, 24.75], [2.22, 11.04, 25.06], [2.22, 6.98, 26.59], [4.45, 10.74, 26.9], [2.22, 1.81, 27.11], [4.45, 8.22, 28.08], [2.2, 4.55, 28.0], [-0.01, 0.32, 28.37], [4.43, 4.67, 29.92], [4.42, 1.89, 30.68], [2.19, 5.54, 32.24], [2.19, 2.3, 32.53], [2.19, 11.41, 54.57], [4.41, 9.81, 54.48], [2.18, 8.18, 54.85], [4.41, 8.26, 52.45], [2.18, 0.25, 52.43], [4.41, 11.5, 52.42], [2.18, 11.49, 50.2], [4.41, 9.89, 50.2], [2.18, 8.28, 50.2], [4.41, 8.28, 47.96], [2.19, 0.26, 47.96], [4.41, 11.49, 47.96], [2.18, 11.49, 45.73], [4.41, 9.89, 45.73], [2.18, 8.28, 45.73], [4.41, 8.28, 43.49], [2.19, 0.26, 43.49], [4.41, 11.49, 43.49], [2.18, 11.49, 41.25], [4.41, 9.89, 41.25], [2.18, 8.28, 41.25], [4.41, 8.29, 39.01], [2.18, 0.25, 39.03], [4.41, 11.48, 39.01], [2.18, 11.51, 36.73], [4.41, 9.86, 36.77], [2.18, 8.33, 36.79], [4.41, 8.35, 34.54], [2.19, 0.28, 34.71], [4.41, 11.43, 34.38], [2.19, 5.0, 54.57], [4.41, 3.39, 54.48], [2.18, 1.77, 54.85], [4.41, 1.84, 52.45], [2.18, 6.67, 52.43], [4.41, 5.09, 52.42], [2.18, 5.08, 50.2], [4.41, 3.47, 50.2], [2.18, 1.86, 50.2], [4.41, 1.87, 47.96], [2.19, 6.68, 47.96], [4.41, 5.07, 47.96], [2.18, 5.08, 45.73], [4.41, 3.47, 45.73], [2.18, 1.86, 45.73], [4.41, 1.87, 43.49], [2.19, 6.68, 43.49], [4.41, 5.07, 43.49], [2.18, 5.08, 41.25], [4.41, 3.47, 41.25], [2.18, 1.86, 41.25], [4.41, 1.84, 39.04], [2.18, 6.7, 39.01], [4.41, 5.08, 39.03], [2.19, 5.08, 36.79], [4.41, 3.44, 36.85], [2.19, 1.88, 36.84], [4.41, 1.84, 34.63], [2.19, 6.73, 34.66], [4.41, 5.01, 34.58]], "largest_force_eV_per_A": 0.037}, "notes_on_the_results": {"warnings": ["In r²SCAN's narrower gaps the two crystals' bands overlap, so charge that passes between them may make the offsets too small."]}, "run_times": ["structure search with the learned potential PET-MAD and D3 (102 atoms): 135 s on 16 vCPUs (AMD EPYC).", "r²SCAN+rVV10 potentials and edges of a bulk crystal in our DFT code, 2 runs (3 to 28 atoms): 5 to 22 s each on 16 vCPUs (AMD EPYC, Intel Xeon).", "HSE06 band edges of a bulk crystal in our DFT code (28 atoms): 15 s on 60 vCPUs (AMD EPYC).", "HSE06 band edges of a bulk crystal in our DFT code (3 atoms): 10 s on 16 vCPUs (AMD EPYC).", "r²SCAN+rVV10 relaxation of a slab in our DFT code, 3 runs (42 to 102 atoms): 47 to 379 s each on 16 vCPUs (AMD EPYC, Intel Xeon).", "r²SCAN+rVV10 single point of a slab in our DFT code, 3 runs (42 to 102 atoms): 39 to 197 s each on 16 vCPUs (Intel Xeon)."]}